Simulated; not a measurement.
{"material": "I4/mmm ZrAl₃(101) on Fm-3m BaF₂(110)", "family": "metals on semiconductors and insulators", "design": {"substrate": "BaF2", "film": "ZrAl3", "fit": 1}, "method": "One abrupt interface between two stoichiometric slabs in vacuum, at 0 K, with the film strained to the substrate. Indices are on the axes of each space group's standard setting. Each crystal was relaxed beforehand in r²SCAN+rVV10 in VASP. The learned potential PET-MAD ranked its faces and endings, and with D3 chose the arrangement, and but for magnetic metals and some other magnets set the film's thinning and inner displacements and each slab's far face, which DFT holds as they are. r²SCAN+rVV10 in our DFT code (PAW, 480 eV, dipole correction) relaxed up to 6 Å on each side of the interface, and the same atoms of each slab alone, for up to three pairs of endings. The values are those of the pair with the highest work of separation less the cost of its two cuts, which is the potential's less what the bare slabs gain in DFT. Band edges are those of the unstrained bulk crystals in HSE06, plus any spin–orbit shift from r²SCAN in VASP, lined up by the atoms' potentials in each slab's middle, and followed to the interface along any field there.", "check_against_measurements": {"summary": "The barriers were compared with published measurements on 249 pairs, whatever face was measured and with a pair's two barriers related by its measured gap, and were 0.45 eV off for electrons and 0.53 for holes (root mean square), with the largest misses on wide gaps. Their differences between two substrates under one metal beat predicting none, though for electrons only narrowly without the gaps of over 5 eV, but those between two metals on one substrate didn't: they were 0.44 eV off against 0.38, though 70% of those measured at 0.2 eV or more had the right sign. The works were compared with those of 62 pairs, mostly from liquid drops on ceramics or glass and then raised by 28% (the median by which the solid metals' calculated surface energies exceed their liquids' measured surface tensions), and were 0.76 J/m² too high on average, most of all on nitrides, SiC and diamond, and their differences were worse than predicting none (1.04 against 0.54 J/m²). The dipole is unchecked. Where two metals' barriers were calculated to differ by 0.65 eV or more, the measured difference was typically a third of that, so a ranking of metals is the calculation's, and may not hold in real contacts. The 25 electron barriers that were calculated at 0.6 eV or less, with 1.5 eV or more for holes, were 0.5 eV too low on average. About a fifth of the library was added after this comparison: most of its magnets, ordered alloys and semimetals, every crystal of over 24 atoms, and those with Pr, Nd or a noble gas. Eleven electron barriers with those metals, seven of them Cr's, were then 0.77 eV off, or 0.43 without Cr on BN, which was 2.2 eV too low. Three more were stopped unfinished.", "properties": {"electron barrier": {"bar": "missed, with an error in a change of substrate of 0.63 eV, against a bar of 0.40 and 1.31 for predicting no change", "least_change_taken_as_resolved": "0.65 eV"}, "hole barrier": {"bar": "missed, with an error in a change of substrate of 0.80 eV, against a bar of 0.40 and 1.71 for predicting no change", "least_change_taken_as_resolved": "0.8 eV"}}, "failed": {"a barrier's change between two metals on one substrate": "an error of 0.44 eV, against a bar of 0.40 and 0.38 for predicting no change", "work of separation": "an error in a change of 1.04 J/m², against a bar of 0.45 and 0.54 for predicting no change"}}, "known_limit": "Against measurements of liquid metals on crystals with a gap, this method's works of separation did worse than predicting no change. They are those of ideal, clean faces, and can be many times the measured ones, above all on diamond, SiC and nitrides. Our DFT code often warns that a k-mesh, which is shifted off Γ, lacks the crystal's symmetry. For 107 bulk crystals with that warning, the HSE06 gaps were within 0.1 eV of VASP's. Its effect on the slabs is untested.", "warnings": ["Nothing tests how far the two crystals would react in time, or whether this interface could be grown. Other faces, endings or oxygen contents can give very different values."], "caution": "Some of these results are doubtful; see the notes after them.", "substrate": {"formula": "BaF2", "space_group": "Fm-3m", "lattice_lengths_A": [6.155, 6.155, 6.155], "face": "(110)", "cells_in_the_ending": 1, "outer_planes_before_relaxing": "BaF₂, BaF₂ at 2.2 Å", "on_the_relaxed_bare_face": "each element's outermost atom lies at a depth of 0.0 Å for F and 0.1 Å for Ba", "hse06_gap_eV": 8.84, "r2scan_rvv10_gap_without_spin_orbit_coupling_eV": 7.31, "spin_orbit_coupling_included": true, "bare_ionisation_energy_eV": 8.22, "bare_electron_affinity_eV": -0.62}, "film": {"formula": "ZrAl3", "space_group": "I4/mmm", "lattice_lengths_A": [3.994, 3.994, 17.179], "face": "(101)", "cells_in_the_ending": 1, "outer_planes_before_relaxing": "Al, Al at 0.5 Å, Zr at 1.0 Å, Al at 1.5 Å", "on_the_relaxed_bare_face": "each element's outermost atom lies at a depth of 0.0 Å for Al and 0.9 Å for Zr", "note": "The lattice lengths are the unstrained crystal's, and the bare levels the strained film's.", "bare_work_function_eV": 4.19}, "fit": "3 cells of ZrAl₃(101) on 4 of BaF₂(110), with [13-1] along [1-1-1], in 107.2 Å² and 180 atoms; the film is strained by +2.7% and −1.3% in the plane and −0.4% along its normal", "values": {"electron_barrier_eV": 2.25, "hole_barrier_eV": 6.58, "work_of_separation_J_per_m2": 0.71, "shortest_distance_across_A": 1.84, "interface_dipole_eV": 2.55}, "standard_errors": {"electron_barrier_eV": 0.08, "hole_barrier_eV": 0.08, "interface_dipole_eV": 0.29}, "definitions": {"electron_barrier_eV": "The substrate's conduction edge less the Fermi level.", "hole_barrier_eV": "The Fermi level less the substrate's valence edge.", "work_of_separation_J_per_m2": "The energy to part the interface into two relaxed slabs, with the film still strained.", "shortest_distance_across_A": "The shortest distance between an atom of the substrate and one of the film.", "interface_dipole_eV": "How far joining raises the film's levels against the substrate's, from where a common vacuum level puts them.", "standard_errors": "Rough allowances for tied endings, a field in a slab, charge in r²SCAN's bands or a semimetal's gap on the k-mesh. They aren't statistical, and leave out the method's own error."}, "search": ["the learned potential PET-MAD, with D3's dispersion, relaxed 30 placings of 3 pairs of endings, and has a work of separation of 0.83 J/m² for this one", "BaF₂ ends, before relaxing and in one cell of its face, in BaF₂, BaF₂ at 2.2 Å", "ZrAl₃ ends, before relaxing and in one cell of its face, in Al, Al at 0.5 Å, Zr at 1.0 Å, Al at 1.5 Å"], "other_endings": ["in the same DFT with ZrAl₃ ending in Al, Al at 0.5 Å, Al at 1.0 Å, Zr at 1.5 Å, which ranks 0.01 J/m² behind: electron barrier 2.09 eV, hole barrier 6.75 eV, dipole +3.12 eV and work of separation 0.72 J/m², with a bare work function of 4.60 eV for ZrAl₃ and Al–F nearest across (its joined cell's furthest atom, of Al, moved 0.65 Å)", "in the same DFT with ZrAl₃ ending in Al, Zr at 0.5 Å, Al at 1.0 Å, Zr at 1.4 Å, which ranks 0.16 J/m² behind: electron barrier 1.88 eV, hole barrier 6.96 eV, dipole +2.97 eV and work of separation 0.61 J/m², with a bare work function of 4.23 eV for ZrAl₃ and Al–F nearest across (its joined cell's furthest atom, of F, moved 2.25 Å; less sure, for a rearranged joined cell and the start of a reaction or of mixing)", "another pair of endings ties with the first, in this ranking or in the potential's alone, so its values could have come first"], "bonding": "shortest distance across 1.84 Å (Al–F, the film's atom first); contacts within 1.17 times their covalent radii and 0.7 Å of both atoms' shortest: Al–F 2.8 per nm² at 1.84–1.87 Å, Zr–F 1.9 per nm² at 2.21–2.27 Å, Al–Ba 3.7 per nm² at 3.23–3.68 Å, Zr–Ba 0.9 per nm² at 4.23 Å", "structure": {"cell_A": [[8.705, 6.155, 0.0], [-8.705, 6.155, 0.0], [0.0, 0.0, 44.8]], "symbols": "Ba F F Ba F F Ba F F Ba F F Ba F F Ba F F Ba F F Ba F F Ba F F Ba F F Ba F F Ba F F Ba F F Ba F F Ba F F Ba F F Ba F F Ba F F Ba F F Ba F F Ba F F Ba F F Ba F F Ba F F Ba F F Ba F F Ba F F Ba F F Ba F F Ba F F Ba F F Ba F F Ba F F Ba F F Ba F F Ba F F Al Al Al Zr Al Zr Al Al Al Al Al Zr Al Zr Al Al Al Al Al Zr Al Zr Al Al Al Al Al Zr Al Zr Al Al Al Al Al Zr Al Zr Al Al Al Al Al Zr Al Zr Al Al Al Al Al Zr Al Zr Al Al Al Al Al Zr Al Zr Al Al Al Al Al Zr Al Zr Al Al", "substrate_atoms": 108, "positions_from_the_learned_potential_A": [[-4.35, 6.16, 7.15], [-2.18, 7.58, 7.07], [6.53, 4.73, 7.06], [-2.18, 9.23, 9.13], [4.35, 4.63, 9.21], [-4.35, 7.68, 9.21], [-4.35, 6.16, 11.4], [-2.18, 7.7, 11.37], [-2.18, 10.77, 11.37], [-2.18, 9.23, 13.57], [4.35, 4.62, 13.57], [-4.35, 7.69, 13.57], [-4.35, 6.16, 15.74], [-2.18, 7.69, 15.74], [6.53, 4.62, 15.74], [-2.18, 9.23, 17.92], [4.35, 4.62, 17.92], [-4.35, 7.69, 17.92], [-4.37, 6.15, 20.07], [-2.22, 7.66, 20.11], [6.52, 4.65, 20.13], [-2.24, 9.2, 22.19], [4.29, 4.59, 22.46], [-4.55, 7.68, 22.36], [-4.39, 6.27, 24.58], [-2.25, 7.41, 23.95], [-2.06, 10.23, 24.77], [8.7, 6.16, 7.15], [-6.53, 7.58, 7.07], [2.18, 4.73, 7.06], [2.17, 3.08, 9.13], [-0.0, 4.63, 9.21], [0.0, 1.53, 9.21], [8.7, 6.16, 11.4], [2.18, 1.55, 11.37], [2.18, 4.61, 11.37], [2.18, 3.08, 13.57], [0.0, 4.62, 13.57], [0.0, 1.54, 13.57], [0.0, 0.0, 15.74], [-6.53, 7.69, 15.74], [2.18, 4.62, 15.74], [2.18, 3.08, 17.92], [0.0, 4.62, 17.92], [0.0, 1.54, 17.92], [8.7, 6.15, 20.04], [2.14, 1.56, 20.19], [2.19, 4.61, 20.2], [2.13, 3.08, 22.26], [0.0, 4.58, 22.31], [0.02, 1.5, 22.45], [0.09, 12.05, 24.36], [-6.67, 7.42, 25.2], [2.06, 5.03, 25.3], [-0.0, 6.16, 7.15], [2.18, 7.58, 7.07], [-6.53, 4.73, 7.06], [2.17, 9.23, 9.13], [-0.0, 10.78, 9.21], [0.0, 7.68, 9.21], [-0.0, 6.16, 11.4], [2.18, 7.7, 11.37], [2.18, 10.77, 11.37], [2.18, 9.23, 13.57], [0.0, 10.77, 13.57], [-0.0, 7.69, 13.57], [0.0, 6.16, 15.74], [2.18, 7.69, 15.74], [-6.53, 4.62, 15.74], [2.18, 9.23, 17.92], [0.0, 10.77, 17.92], [-0.0, 7.69, 17.92], [-0.01, 6.15, 20.01], [2.23, 7.68, 20.14], [-6.5, 4.63, 20.15], [2.27, 9.19, 22.25], [0.02, 10.69, 22.25], [0.02, 7.81, 22.08], [0.05, 6.36, 24.18], [2.3, 7.45, 24.05], [1.98, 10.24, 25.14], [4.35, 6.16, 7.15], [6.53, 7.58, 7.07], [-2.18, 4.73, 7.06], [-2.18, 3.08, 9.13], [-4.35, 4.63, 9.21], [4.35, 7.68, 9.21], [4.35, 6.16, 11.4], [-2.18, 1.55, 11.37], [-2.18, 4.61, 11.37], [-2.18, 3.08, 13.57], [-4.35, 4.62, 13.57], [4.35, 7.69, 13.57], [4.35, 6.16, 15.74], [-2.18, 1.54, 15.74], [-2.18, 4.62, 15.74], [-2.18, 3.08, 17.92], [-4.35, 4.62, 17.92], [4.35, 7.69, 17.92], [4.37, 6.17, 20.07], [-2.14, 1.57, 20.21], [-2.2, 4.59, 20.24], [-2.16, 3.08, 22.36], [-4.34, 4.63, 22.53], [4.53, 7.63, 22.39], [4.32, 6.08, 24.6], [6.63, 7.47, 24.81], [-2.12, 4.87, 24.93], [1.36, 1.35, 37.74], [-0.69, 3.4, 37.14], [6.13, 7.51, 36.63], [-4.77, 3.4, 36.3], [1.95, 3.41, 35.9], [-0.01, 1.35, 35.2], [-2.16, 3.4, 34.75], [4.47, 7.51, 34.35], [-6.27, 7.51, 33.86], [0.35, 3.41, 33.32], [-1.72, 1.35, 32.84], [-3.89, 3.4, 32.33], [2.9, 3.4, 31.88], [0.97, 1.35, 31.47], [-1.25, 3.42, 30.97], [5.35, 7.5, 30.4], [-5.38, 7.51, 29.87], [1.34, 3.39, 29.49], [-0.8, 1.38, 29.21], [-2.97, 3.37, 28.53], [3.8, 3.39, 27.88], [1.75, 1.33, 27.46], [-0.32, 3.35, 27.35], [-1.95, 1.39, 26.71], [1.36, 5.46, 37.74], [-0.69, 7.51, 37.14], [-2.58, 5.46, 36.63], [-4.77, 7.51, 36.3], [1.95, 7.51, 35.9], [-0.01, 5.46, 35.2], [-2.16, 7.51, 34.75], [-4.24, 5.45, 34.35], [2.43, 5.46, 33.86], [0.35, 7.51, 33.32], [-1.72, 5.46, 32.84], [-3.89, 7.5, 32.33], [2.89, 7.51, 31.87], [0.96, 5.46, 31.45], [-1.26, 7.51, 30.94], [-3.33, 5.47, 30.39], [3.3, 5.46, 29.87], [1.31, 7.53, 29.43], [-0.78, 5.46, 29.16], [-2.97, 7.51, 28.42], [3.72, 7.53, 27.89], [1.74, 5.4, 27.45], [-0.36, 7.53, 27.29], [-1.92, 5.31, 26.74], [1.36, 9.56, 37.74], [-0.69, 11.61, 37.14], [-2.58, 9.56, 36.63], [3.94, 5.46, 36.3], [-6.76, 5.46, 35.9], [-0.01, 9.56, 35.2], [6.54, 5.46, 34.75], [4.47, 3.4, 34.35], [2.43, 9.56, 33.86], [0.35, 11.62, 33.32], [-1.72, 9.56, 32.84], [4.81, 5.45, 32.33], [-5.81, 5.45, 31.88], [0.95, 9.55, 31.46], [7.46, 5.44, 30.93], [-3.34, 9.55, 30.38], [3.28, 9.55, 29.84], [-7.33, 5.45, 29.5], [-0.8, 9.53, 29.13], [5.7, 5.47, 28.48], [-4.92, 5.45, 27.98], [1.72, 9.67, 27.29], [-0.39, 11.65, 27.52], [-1.89, 9.65, 26.55]], "relaxed_positions_A": [[-4.35, 6.16, 7.15], [-2.18, 7.58, 7.07], [6.53, 4.73, 7.06], [-2.18, 9.23, 9.13], [4.35, 4.63, 9.21], [-4.35, 7.68, 9.21], [-4.35, 6.16, 11.4], [-2.18, 7.7, 11.37], [-2.18, 10.77, 11.37], [-2.18, 9.23, 13.57], [4.35, 4.62, 13.57], [-4.35, 7.69, 13.57], [-4.35, 6.16, 15.74], [-2.18, 7.69, 15.74], [6.53, 4.62, 15.74], [-2.18, 9.23, 17.92], [4.35, 4.62, 17.92], [-4.35, 7.69, 17.92], [-4.34, 6.15, 20.16], [-2.21, 7.67, 20.0], [6.5, 4.61, 20.09], [-2.24, 9.09, 22.17], [4.43, 4.53, 22.35], [-4.65, 7.74, 22.36], [-4.41, 6.14, 24.43], [-2.26, 6.63, 22.93], [-2.29, 10.06, 24.72], [8.7, 6.16, 7.15], [-6.53, 7.58, 7.07], [2.18, 4.73, 7.06], [2.17, 3.08, 9.13], [-0.0, 4.63, 9.21], [0.0, 1.53, 9.21], [8.7, 6.16, 11.4], [2.18, 1.55, 11.37], [2.18, 4.61, 11.37], [2.18, 3.08, 13.57], [0.0, 4.62, 13.57], [0.0, 1.54, 13.57], [0.0, 0.0, 15.74], [-6.53, 7.69, 15.74], [2.18, 4.62, 15.74], [2.18, 3.08, 17.92], [0.0, 4.62, 17.92], [0.0, 1.54, 17.92], [8.7, 6.16, 20.09], [2.15, 1.6, 20.16], [2.2, 4.59, 20.11], [2.14, 3.22, 22.31], [-0.02, 4.55, 22.22], [0.05, 1.57, 22.35], [0.16, 12.09, 24.24], [-6.62, 7.43, 25.15], [2.04, 5.11, 25.25], [-0.0, 6.16, 7.15], [2.18, 7.58, 7.07], [-6.53, 4.73, 7.06], [2.17, 9.23, 9.13], [-0.0, 10.78, 9.21], [0.0, 7.68, 9.21], [-0.0, 6.16, 11.4], [2.18, 7.7, 11.37], [2.18, 10.77, 11.37], [2.18, 9.23, 13.57], [0.0, 10.77, 13.57], [0.0, 7.69, 13.57], [0.0, 6.16, 15.74], [2.18, 7.69, 15.74], [-6.53, 4.62, 15.74], [2.18, 9.23, 17.92], [0.0, 10.77, 17.92], [0.0, 7.69, 17.92], [0.0, 6.15, 20.08], [2.23, 7.67, 19.99], [-6.51, 4.61, 20.12], [2.3, 9.1, 22.19], [-0.07, 10.68, 22.16], [0.04, 7.92, 22.02], [0.04, 6.34, 24.07], [2.28, 6.41, 22.83], [2.26, 10.71, 24.17], [4.35, 6.16, 7.15], [6.53, 7.58, 7.07], [-2.18, 4.73, 7.06], [-2.18, 3.08, 9.13], [-4.35, 4.63, 9.21], [4.35, 7.68, 9.21], [4.35, 6.16, 11.4], [-2.18, 1.55, 11.37], [-2.18, 4.61, 11.37], [-2.18, 3.08, 13.57], [-4.35, 4.62, 13.57], [4.35, 7.69, 13.57], [4.35, 6.16, 15.74], [-2.18, 1.54, 15.74], [-2.18, 4.62, 15.74], [-2.18, 3.08, 17.92], [-4.35, 4.62, 17.92], [4.35, 7.69, 17.92], [4.35, 6.16, 20.18], [-2.16, 1.58, 20.19], [-2.17, 4.58, 20.13], [-2.15, 3.15, 22.4], [-4.32, 4.55, 22.27], [4.6, 7.68, 22.44], [4.3, 6.0, 24.5], [6.58, 7.44, 24.77], [-2.11, 4.86, 24.91], [1.35, 1.3, 37.72], [-0.7, 3.35, 37.12], [6.11, 7.45, 36.61], [-4.78, 3.35, 36.28], [1.94, 3.35, 35.88], [-0.02, 1.3, 35.18], [-2.18, 3.35, 34.73], [4.45, 7.45, 34.33], [-6.28, 7.45, 33.84], [0.34, 3.35, 33.3], [-1.73, 1.29, 32.82], [-3.9, 3.34, 32.32], [2.88, 3.35, 31.85], [0.94, 1.3, 31.42], [-1.27, 3.35, 30.92], [5.33, 7.44, 30.39], [-5.39, 7.46, 29.84], [1.32, 3.33, 29.44], [-0.83, 1.31, 29.14], [-2.99, 3.32, 28.48], [3.79, 3.35, 27.79], [1.76, 1.27, 27.4], [-0.31, 3.28, 27.24], [-1.92, 1.33, 26.63], [1.35, 5.4, 37.72], [-0.7, 7.45, 37.12], [-2.59, 5.4, 36.61], [-4.78, 7.45, 36.28], [1.94, 7.45, 35.88], [-0.02, 5.4, 35.18], [-2.18, 7.45, 34.73], [-4.25, 5.4, 34.33], [2.42, 5.4, 33.84], [0.34, 7.45, 33.3], [-1.73, 5.4, 32.82], [-3.9, 7.44, 32.32], [2.86, 7.45, 31.86], [0.94, 5.39, 31.41], [-1.29, 7.45, 30.9], [-3.37, 5.4, 30.37], [3.29, 5.39, 29.84], [1.28, 7.45, 29.43], [-0.82, 5.39, 29.12], [-2.99, 7.43, 28.37], [3.73, 7.46, 27.83], [1.71, 5.38, 27.42], [-0.38, 7.48, 27.19], [-1.86, 5.28, 26.68], [1.35, 9.5, 37.72], [-0.7, 11.55, 37.12], [-2.59, 9.5, 36.61], [3.93, 5.4, 36.28], [-6.77, 5.4, 35.88], [-0.02, 9.5, 35.18], [6.53, 5.4, 34.73], [4.45, 3.34, 34.33], [2.42, 9.5, 33.84], [0.34, 11.56, 33.3], [-1.73, 9.5, 32.82], [4.8, 5.39, 32.32], [-5.83, 5.39, 31.86], [0.93, 9.5, 31.41], [7.43, 5.39, 30.9], [-3.37, 9.49, 30.35], [3.29, 9.49, 29.86], [-7.37, 5.41, 29.48], [-0.85, 9.48, 29.09], [5.7, 5.43, 28.45], [-4.96, 5.37, 27.9], [1.69, 9.52, 27.5], [-0.37, 11.57, 27.39], [-1.97, 9.59, 26.49]], "largest_force_eV_per_A": 0.072}, "notes_on_the_results": {"warnings": ["The joined cell has rearranged, moving an atom of F in BaF₂ by 2.1 Å, and another search could end elsewhere."]}, "run_times": ["structure search with the learned potential PET-MAD and D3 (180 atoms): 261 s on 16 vCPUs (AMD EPYC).", "r²SCAN+rVV10 potentials and edges of a bulk crystal in our DFT code (3 atoms): 10 s on 16 vCPUs (AMD EPYC).", "HSE06 band edges of a bulk crystal in our DFT code (3 atoms): 6 s on 16 vCPUs (AMD EPYC).", "r²SCAN+rVV10 relaxation of a slab in our DFT code, 3 runs (180 atoms): 1,440 to 2,733 s each on 16 vCPUs (AMD EPYC, Intel Xeon).", "r²SCAN+rVV10 single point of a slab in our DFT code, 3 runs (180 atoms): 250 to 456 s each on 60 vCPUs (Intel Xeon).", "r²SCAN+rVV10 relaxation of a slab in our DFT code, 4 runs (72 to 108 atoms): 56 to 88 s each on 16 vCPUs (AMD EPYC, Intel Xeon).", "r²SCAN+rVV10 single point of a slab in our DFT code, 4 runs (72 to 108 atoms): 42 to 180 s each on 16 vCPUs (AMD EPYC)."]}